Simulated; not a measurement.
{"formula": "Y2MnC2", "space_group": "Pnma", "property": "altermagnetism and spin splitting", "method": {"name": "r²SCAN", "program": "dft", "known_error": "Its classing of a given order agreed with a second analysis for all 137 antiferromagnets in our tests, so it is as sure as the calculated order and structure."}, "notes": ["The remaining notes are on the crystal's structure and ground state.", "r²SCAN can give a metal moments that are too large, or that the real one lacks, and can choose the wrong order."], "structure": {"cell": {"a": 6.333, "b": 5.039, "c": 9.783}, "sites": [["Y", "4c", 0.0299, 0.25, 0.217], ["Y", "4c", 0.1844, 0.25, 0.5559], ["Mn", "4c", 0.2293, 0.25, 0.8561], ["C", "4c", 0.3044, 0.25, 0.033], ["C", "4c", 0.4638, 0.25, 0.7399]], "relaxed_in": "r²SCAN", "starting_structure": "a guess, made by putting other elements into another crystal's structure, and relaxing or resizing it with learned potentials"}, "values": {"is_altermagnet": false, "largest_spin_moment_within_a_sphere_μB": 1.11}, "ground_state": {"method": "r²SCAN", "program": "dft", "energy_above_hull_meV_per_atom": 24, "magnetic_order": "antiferromagnetic"}, "notes_on_the_results": {"notes": ["In the calculated order, spins are opposed in all of the Mn–Mn pairs at 3.79 Å and in all at 4.77 Å. The real crystal's pattern can be another.", "It isn't an altermagnet, since an inversion takes one spin's atoms to the other's, which makes the two spins' bands the same at every k-point. None of the orders that were searched is one."]}}